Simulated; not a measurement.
{"series": "Paramagnetic pairs with Y on a site of Hf in Hf₀.₅Zr₀.₅O₂ in hafnia's polar orthorhombic form, with Hf and Zr in alternate (001) planes, at the charge -1", "what_changes": "its partner (a small v is a vacancy)", "about": "These values are gathered from the members' own records, and the series may have further members that aren't given here. A pair of members is compared in the methods that have both. The methods disagree on it if two put it in opposite orders, each by more than any stated margin, and it's otherwise too close to tell if one is within that margin. Signs are counted likewise. A percentage is null where the mean size is within the margin. Agreement between methods doesn't show that they're right.", "quantities": [{"quantity": "the principal hyperfine coupling of ¹⁷⁷Hf, for the shell and along the axis where it's largest in HSE06, in MHz", "methods_and_checks": ["These are calculated by DFT in VASP, in HSE06, a dielectric-dependent PBE0, r²SCAN and PBEsol, all at HSE06's static structure, with no spin–orbit coupling. Even in the hybrids, a small isotropic part can be off by tens of per cent or more for that reason, as each record's tests on radicals show. Each cell has one k-point. For the same spin density a coupling goes as 1/S. Against measured couplings, HSE06's median error in size was 7% for nuclei other than transition-metal guests' own, which passed our check, and 39% for those, which missed it: d³ and d⁵ ions were too small, and the d⁷ and d⁸ ions of Co, Ni and Cu too large."], "members": [{"member": "Al_Hf, S = 1/2", "note": "a small coupling of Zr is rough; never the lowest charge", "HSE06": -8.46, "DD-PBE0": -8.63, "r²SCAN": -10.3, "PBEsol": -9.99}, {"member": "Al_Zr, S = 1/2", "note": "a small coupling of Zr is rough; never the lowest charge", "HSE06": -2.31, "DD-PBE0": -2.23, "r²SCAN": -2.47, "PBEsol": -2.59}, {"member": "F_O, S = 1/2", "note": "on site 1 of O's 4 kinds (1 Hf and 2 Zr at a mean 2.11 Å in the crystal); a small coupling of Zr is rough; the PAW file's error in its metal's a is large; never the lowest charge", "HSE06": 28.9, "DD-PBE0": 29.2, "r²SCAN": 25.5, "PBEsol": 27.6}, {"member": "Ga_Hf, S = 1/2", "note": "a small coupling of Zr is rough; perhaps not the lowest state", "HSE06": -9.02, "DD-PBE0": -9.17, "r²SCAN": -10.9, "PBEsol": -10.3}, {"member": "H_i, S = 1/2", "note": "a small coupling of Zr is rough; the PAW file's error in its metal's a is large; never the lowest charge", "HSE06": -7.98, "DD-PBE0": -7.88, "r²SCAN": -12.0, "PBEsol": -6.77}, {"member": "La_Hf, S = 1/2", "note": "a small coupling of Zr is rough; never the lowest charge", "HSE06": -8.3, "DD-PBE0": -8.14, "r²SCAN": -8.85, "PBEsol": -8.03}, {"member": "La_Zr, S = 1/2", "note": "a small coupling of Zr is rough; never the lowest charge", "HSE06": -27.1, "DD-PBE0": -25.4, "r²SCAN": -22.6, "PBEsol": -17.3}, {"member": "Sc_Hf, S = 1/2", "note": "its own record has a further note; a small coupling of Zr is rough; never the lowest charge. The energy changes little in HSE06 as the spin is shared otherwise among its atoms, so a real centre may share it otherwise, or show an average.", "HSE06": 3.96, "DD-PBE0": 4.22, "r²SCAN": 4.59, "PBEsol": 4.03}, {"member": "Ta_Hf, S = 1/2", "note": "a small coupling of Zr is rough; the PAW file's error in its metal's a is large", "HSE06": 10.6, "DD-PBE0": 10.5, "r²SCAN": 9.12, "PBEsol": 7.8}, {"member": "W_Hf, S = 1", "note": "a small coupling of Zr is rough; the PAW file's error in its metal's a is large", "HSE06": 4.97, "DD-PBE0": 5.03, "r²SCAN": 4.64, "PBEsol": 4.99}, {"member": "Y_Zr, S = 1/2", "note": "a small coupling of Zr is rough; never the lowest charge", "HSE06": -22.0, "DD-PBE0": -21.0, "r²SCAN": -20.4, "PBEsol": -16.0}], "agreement": {"margin": 1.0, "all methods": {"on_each_member's_sign": {"agree": 11, "disagree": 0}, "on_each_pair's_order": {"agree": 48, "disagree": 3, "too_close_to_tell": 4}}, "DD-PBE0 against HSE06": {"on_each_member's_sign": {"agree": 11, "disagree": 0}, "on_each_pair's_order": {"agree": 49, "disagree": 0, "too_close_to_tell": 6}, "mean_difference": 0.295, "mean_absolute_difference_as_percent_of_the_mean_size": 3.1, "mean_absolute_difference_in_changes_between_members_as_percent_of_their_mean_size": 3.2}, "r²SCAN against HSE06": {"on_each_member's_sign": {"agree": 11, "disagree": 0}, "on_each_pair's_order": {"agree": 48, "disagree": 1, "too_close_to_tell": 6}, "mean_difference": -0.63, "mean_absolute_difference_as_percent_of_the_mean_size": 15.3, "mean_absolute_difference_in_changes_between_members_as_percent_of_their_mean_size": 15.4}, "PBEsol against HSE06": {"on_each_member's_sign": {"agree": 11, "disagree": 0}, "on_each_pair's_order": {"agree": 49, "disagree": 0, "too_close_to_tell": 6}, "mean_difference": 0.925, "mean_absolute_difference_as_percent_of_the_mean_size": 18.4, "mean_absolute_difference_in_changes_between_members_as_percent_of_their_mean_size": 21.5}}}, {"quantity": "the principal hyperfine coupling of ¹⁷O, for the shell and along the axis where it's largest in HSE06, in MHz", "methods_and_checks": ["These are calculated by DFT in VASP, in HSE06, a dielectric-dependent PBE0, r²SCAN and PBEsol, all at HSE06's static structure, with no spin–orbit coupling. Even in the hybrids, a small isotropic part can be off by tens of per cent or more for that reason, as each record's tests on radicals show. Each cell has one k-point. For the same spin density a coupling goes as 1/S. Against measured couplings, HSE06's median error in size was 7% for nuclei other than transition-metal guests' own, which passed our check, and 39% for those, which missed it: d³ and d⁵ ions were too small, and the d⁷ and d⁸ ions of Co, Ni and Cu too large."], "members": [{"member": "Al_Hf, S = 1/2", "note": "a small coupling of Zr is rough; never the lowest charge", "HSE06": -271.0, "DD-PBE0": -261.0, "r²SCAN": -293.0, "PBEsol": -203.0}, {"member": "Al_Zr, S = 1/2", "note": "a small coupling of Zr is rough; never the lowest charge", "HSE06": -297.0, "DD-PBE0": -286.0, "r²SCAN": -322.0, "PBEsol": -214.0}, {"member": "F_O, S = 1/2", "note": "on site 1 of O's 4 kinds (1 Hf and 2 Zr at a mean 2.11 Å in the crystal); a small coupling of Zr is rough; the PAW file's error in its metal's a is large; never the lowest charge", "HSE06": -16.5, "DD-PBE0": -16.3, "r²SCAN": -21.8, "PBEsol": -12.5}, {"member": "Ga_Hf, S = 1/2", "note": "a small coupling of Zr is rough; perhaps not the lowest state", "HSE06": -261.0, "DD-PBE0": -249.0, "r²SCAN": -275.0, "PBEsol": -189.0}, {"member": "H_i, S = 1/2", "note": "a small coupling of Zr is rough; the PAW file's error in its metal's a is large; never the lowest charge", "HSE06": -109.0, "DD-PBE0": -109.0, "r²SCAN": -113.0, "PBEsol": -97.4}, {"member": "La_Hf, S = 1/2", "note": "a small coupling of Zr is rough; never the lowest charge", "HSE06": -236.0, "DD-PBE0": -227.0, "r²SCAN": -247.0, "PBEsol": -178.0}, {"member": "La_Zr, S = 1/2", "note": "a small coupling of Zr is rough; never the lowest charge", "HSE06": -231.0, "DD-PBE0": -222.0, "r²SCAN": -242.0, "PBEsol": -174.0}, {"member": "Sc_Hf, S = 1/2", "note": "its own record has a further note; a small coupling of Zr is rough; never the lowest charge. The energy changes little in HSE06 as the spin is shared otherwise among its atoms, so a real centre may share it otherwise, or show an average.", "HSE06": -291.0, "DD-PBE0": -281.0, "r²SCAN": -308.0, "PBEsol": -189.0}, {"member": "Ta_Hf, S = 1/2", "note": "a small coupling of Zr is rough; the PAW file's error in its metal's a is large", "HSE06": -7.78, "DD-PBE0": -8.02, "r²SCAN": -8.87, "PBEsol": -7.73}, {"member": "W_Hf, S = 1", "note": "a small coupling of Zr is rough; the PAW file's error in its metal's a is large", "HSE06": 6.86, "DD-PBE0": 6.73, "r²SCAN": 1.95, "PBEsol": 7.21}, {"member": "Y_Zr, S = 1/2", "note": "a small coupling of Zr is rough; never the lowest charge", "HSE06": -257.0, "DD-PBE0": -244.0, "r²SCAN": -260.0, "PBEsol": -170.0}], "agreement": {"margin": 1.0, "all methods": {"on_each_member's_sign": {"agree": 11, "disagree": 0}, "on_each_pair's_order": {"agree": 51, "disagree": 3, "too_close_to_tell": 1}}, "DD-PBE0 against HSE06": {"on_each_member's_sign": {"agree": 11, "disagree": 0}, "on_each_pair's_order": {"agree": 55, "disagree": 0}, "mean_difference": 6.71, "mean_absolute_difference_as_percent_of_the_mean_size": 3.8, "mean_absolute_difference_in_changes_between_members_as_percent_of_their_mean_size": 4.5}, "r²SCAN against HSE06": {"on_each_member's_sign": {"agree": 11, "disagree": 0}, "on_each_pair's_order": {"agree": 55, "disagree": 0}, "mean_difference": -10.8, "mean_absolute_difference_as_percent_of_the_mean_size": 6.0, "mean_absolute_difference_in_changes_between_members_as_percent_of_their_mean_size": 6.9}, "PBEsol against HSE06": {"on_each_member's_sign": {"agree": 11, "disagree": 0}, "on_each_pair's_order": {"agree": 51, "disagree": 3, "too_close_to_tell": 1}, "mean_difference": 49.4, "mean_absolute_difference_as_percent_of_the_mean_size": 27.4, "mean_absolute_difference_in_changes_between_members_as_percent_of_their_mean_size": 32.7}}}, {"quantity": "the principal hyperfine coupling of ⁹¹Zr, for the shell and along the axis where it's largest in HSE06, in MHz", "methods_and_checks": ["These are calculated by DFT in VASP, in HSE06, a dielectric-dependent PBE0, r²SCAN and PBEsol, all at HSE06's static structure, with no spin–orbit coupling. Even in the hybrids, a small isotropic part can be off by tens of per cent or more for that reason, as each record's tests on radicals show. Each cell has one k-point. For the same spin density a coupling goes as 1/S. Against measured couplings, HSE06's median error in size was 7% for nuclei other than transition-metal guests' own, which passed our check, and 39% for those, which missed it: d³ and d⁵ ions were too small, and the d⁷ and d⁸ ions of Co, Ni and Cu too large."], "members": [{"member": "Al_Hf, S = 1/2", "note": "a small coupling of Zr is rough; never the lowest charge", "HSE06": 5.9, "DD-PBE0": 5.19, "r²SCAN": 5.0, "PBEsol": 4.63}, {"member": "Al_Zr, S = 1/2", "note": "a small coupling of Zr is rough; never the lowest charge", "HSE06": 7.34, "DD-PBE0": 6.89, "r²SCAN": 7.05, "PBEsol": 6.89}, {"member": "F_O, S = 1/2", "note": "on site 1 of O's 4 kinds (1 Hf and 2 Zr at a mean 2.11 Å in the crystal); a small coupling of Zr is rough; the PAW file's error in its metal's a is large; never the lowest charge", "HSE06": 97.9, "DD-PBE0": 99.9, "r²SCAN": 83.7, "PBEsol": 67.3}, {"member": "Ga_Hf, S = 1/2", "note": "a small coupling of Zr is rough; perhaps not the lowest state", "HSE06": 6.88, "DD-PBE0": 6.3, "r²SCAN": 5.9, "PBEsol": 5.44}, {"member": "H_i, S = 1/2", "note": "a small coupling of Zr is rough; the PAW file's error in its metal's a is large; never the lowest charge", "HSE06": 49.1, "DD-PBE0": 49.7, "r²SCAN": 35.4, "PBEsol": 32.5}, {"member": "La_Hf, S = 1/2", "note": "a small coupling of Zr is rough; never the lowest charge", "HSE06": -25.9, "DD-PBE0": -26.1, "r²SCAN": -24.8, "PBEsol": -22.5}, {"member": "La_Zr, S = 1/2", "note": "a small coupling of Zr is rough; never the lowest charge", "HSE06": 17.0, "DD-PBE0": 16.1, "r²SCAN": 13.8, "PBEsol": 12.6}, {"member": "Sc_Hf, S = 1/2", "note": "its own record has a further note; a small coupling of Zr is rough; never the lowest charge. The energy changes little in HSE06 as the spin is shared otherwise among its atoms, so a real centre may share it otherwise, or show an average.", "HSE06": 10.5, "DD-PBE0": 10.3, "r²SCAN": 9.01, "PBEsol": 7.42}, {"member": "Ta_Hf, S = 1/2", "note": "a small coupling of Zr is rough; the PAW file's error in its metal's a is large", "HSE06": -7.71, "DD-PBE0": -6.2, "r²SCAN": -4.12, "PBEsol": -2.42}, {"member": "W_Hf, S = 1", "note": "a small coupling of Zr is rough; the PAW file's error in its metal's a is large", "HSE06": -8.8, "DD-PBE0": -9.05, "r²SCAN": -8.07, "PBEsol": -10.2}, {"member": "Y_Zr, S = 1/2", "note": "a small coupling of Zr is rough; never the lowest charge", "HSE06": 3.1, "DD-PBE0": 2.88, "r²SCAN": 2.86, "PBEsol": 2.75}], "agreement": {"margin": 1.0, "all methods": {"on_each_member's_sign": {"agree": 11, "disagree": 0}, "on_each_pair's_order": {"agree": 52, "disagree": 0, "too_close_to_tell": 3}}, "DD-PBE0 against HSE06": {"on_each_member's_sign": {"agree": 11, "disagree": 0}, "on_each_pair's_order": {"agree": 53, "disagree": 0, "too_close_to_tell": 2}, "mean_difference": 0.0545, "mean_absolute_difference_as_percent_of_the_mean_size": 3.2, "mean_absolute_difference_in_changes_between_members_as_percent_of_their_mean_size": 2.9}, "r²SCAN against HSE06": {"on_each_member's_sign": {"agree": 11, "disagree": 0}, "on_each_pair's_order": {"agree": 53, "disagree": 0, "too_close_to_tell": 2}, "mean_difference": -2.69, "mean_absolute_difference_as_percent_of_the_mean_size": 16.8, "mean_absolute_difference_in_changes_between_members_as_percent_of_their_mean_size": 17.3}, "PBEsol against HSE06": {"on_each_member's_sign": {"agree": 11, "disagree": 0}, "on_each_pair's_order": {"agree": 52, "disagree": 0, "too_close_to_tell": 3}, "mean_difference": -4.63, "mean_absolute_difference_as_percent_of_the_mean_size": 28.4, "mean_absolute_difference_in_changes_between_members_as_percent_of_their_mean_size": 29.4}}}]}